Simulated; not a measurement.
{"series": "Substitutional Rh at the 1/2⟨111⟩ screw dislocation in bcc elements", "what_changes": "the host", "about": "These values are gathered from the members' own records, and the series may have further members that aren't given here. A pair of members is compared in the methods that have both. The methods disagree on it if two put it in opposite orders, each by more than any stated margin, and it's otherwise too close to tell if one is within that margin. Signs are counted likewise. A percentage is null where the mean size is within the margin. Agreement between methods doesn't show that they're right.", "quantities": [{"quantity": "the binding energy at the best place found, in eV (positive for attraction)", "methods_and_checks": ["Plane-wave PAW DFT, on periodic arrays of dislocations 1 to 4 nm apart. PBEsol relaxed the structures, or RPBE those of Fe, Co and Ni, and the other methods are single points. This kind of calculation narrowly missed its check against measurements. r²SCAN gave 9 of 13 bindings within a factor of 1.5 (median error 18%), while H in Al, N in Fe, O in Ta and Ag in Al were 36 to 70% too weak. Differences between like cases had 13 of 16 signs right, but a median error of 53%, where 50% was allowed. That covers only the hosts Al, Fe, Ni, Cu, Ag, Ta and W."], "members": [{"member": "Nb", "note": "Its record lists doubts.", "PBEsol": -0.08, "r²SCAN": -0.06, "RPBE": -0.05}, {"member": "Mo", "PBEsol": 0.88, "r²SCAN": 0.86, "RPBE": 0.83}, {"member": "Ta", "note": "Its record lists doubts.", "PBEsol": -0.06, "r²SCAN": -0.05, "RPBE": -0.03}, {"member": "W", "PBEsol": 1.13, "r²SCAN": 1.12, "RPBE": 1.06}], "agreement": {"margin": 0.03, "all methods": {"on_each_member's_sign": {"agree": 3, "disagree": 0, "too_close_to_tell": 1}, "on_each_pair's_order": {"agree": 5, "disagree": 0, "too_close_to_tell": 1}}, "r²SCAN against PBEsol": {"on_each_member's_sign": {"agree": 4, "disagree": 0}, "on_each_pair's_order": {"agree": 5, "disagree": 0, "too_close_to_tell": 1}, "mean_difference": 0.0, "mean_absolute_difference_as_percent_of_the_mean_size": 2.8, "mean_absolute_difference_in_changes_between_members_as_percent_of_their_mean_size": 3.1}, "RPBE against PBEsol": {"on_each_member's_sign": {"agree": 3, "disagree": 0, "too_close_to_tell": 1}, "on_each_pair's_order": {"agree": 5, "disagree": 0, "too_close_to_tell": 1}, "mean_difference": -0.015, "mean_absolute_difference_as_percent_of_the_mean_size": 8.4, "mean_absolute_difference_in_changes_between_members_as_percent_of_their_mean_size": 8.3}}}]}